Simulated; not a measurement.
{"series": "Light impurities in Ta₂C, at C vacancies", "what_changes": "the guest", "about": "These values are gathered from the members' own records, and the series may have further members that aren't given here. A pair of members is compared in the methods that have both. The methods disagree on it if two put it in opposite orders, each by more than any stated margin, and it's otherwise too close to tell if one is within that margin. Signs are counted likewise. A percentage is null where the mean size is within the margin. Agreement between methods doesn't show that they're right.", "quantities": [{"quantity": "the static solution energy from the guest's element, with the removed atom going to its own pure element, in eV", "methods_and_checks": ["Calculated in VASP, in an ideal crystal, at r²SCAN's structures, which began from learned potentials' searches. The other methods are single points. We found no sound measurement for this sort of guest and host, so these values are unchecked."], "members": [{"member": "H", "note": "The guest's element is taken as H₂ gas.", "r²SCAN": 2.93, "r²SCAN+rVV10": 2.91, "PBEsol": 2.6, "RPBE": 2.84}, {"member": "B", "note": "The guest's element is taken as α-rhombohedral B.", "r²SCAN": 0.6, "r²SCAN+rVV10": 0.61, "PBEsol": 0.72, "RPBE": 0.61}, {"member": "N", "note": "The guest's element is taken as N₂ gas.", "r²SCAN": -0.78, "r²SCAN+rVV10": -0.93, "PBEsol": -1.14, "RPBE": -0.36}, {"member": "O", "note": "The guest's element is taken as O₂ gas.", "r²SCAN": -1.14, "r²SCAN+rVV10": -1.26, "PBEsol": -1.48, "RPBE": -0.74}, {"member": "F", "note": "The guest's element is taken as F₂ gas.", "r²SCAN": 1.58, "r²SCAN+rVV10": 1.52, "PBEsol": 1.42, "RPBE": 1.89}, {"member": "Cl", "note": "The guest's element is taken as Cl₂ gas. This crystal has empty places, and in the lowest interstitial at least one of its atoms has left its own site, which may take a high barrier. The values assume that such an atom stays near, though it may go off altogether and leave the guest with a vacancy. By the quicker settings, the guest in the undisturbed crystal lies about 0.4 eV higher, and would have a higher solution energy, a stronger binding to vacancies and perhaps a lower barrier, by up to that much. Its own record lists a doubt.", "r²SCAN": 4.64, "r²SCAN+rVV10": 4.46, "PBEsol": 3.88, "RPBE": 4.8}], "agreement": {"margin": 0.03, "all methods": {"on_each_member's_sign": {"agree": 6, "disagree": 0}, "on_each_pair's_order": {"agree": 15, "disagree": 0}}, "r²SCAN+rVV10 against r²SCAN": {"on_each_member's_sign": {"agree": 6, "disagree": 0}, "on_each_pair's_order": {"agree": 15, "disagree": 0}, "mean_difference": -0.0867, "mean_absolute_difference_as_percent_of_the_mean_size": 4.6, "mean_absolute_difference_in_changes_between_members_as_percent_of_their_mean_size": 3.4}, "PBEsol against r²SCAN": {"on_each_member's_sign": {"agree": 6, "disagree": 0}, "on_each_pair's_order": {"agree": 15, "disagree": 0}, "mean_difference": -0.305, "mean_absolute_difference_as_percent_of_the_mean_size": 17.7, "mean_absolute_difference_in_changes_between_members_as_percent_of_their_mean_size": 12.2}, "RPBE against r²SCAN": {"on_each_member's_sign": {"agree": 6, "disagree": 0}, "on_each_pair's_order": {"agree": 15, "disagree": 0}, "mean_difference": 0.202, "mean_absolute_difference_as_percent_of_the_mean_size": 11.9, "mean_absolute_difference_in_changes_between_members_as_percent_of_their_mean_size": 9.4}}}, {"quantity": "the static binding energy of an interstitial guest to the vacancy, positive where they attract, in eV", "methods_and_checks": ["Calculated in VASP, in an ideal crystal, at r²SCAN's structures, which began from learned potentials' searches. The other methods are single points. We found no sound measurement for this sort of guest and host, so these values are unchecked."], "members": [{"member": "H", "r²SCAN": 0.44, "r²SCAN+rVV10": 0.47, "PBEsol": 0.35, "RPBE": 0.32}, {"member": "B", "r²SCAN": 3.29, "r²SCAN+rVV10": 3.31, "PBEsol": 2.62, "RPBE": 2.77}, {"member": "N", "r²SCAN": 3.2, "r²SCAN+rVV10": 3.22, "PBEsol": 2.93, "RPBE": 2.97}, {"member": "O", "r²SCAN": 2.44, "r²SCAN+rVV10": 2.51, "PBEsol": 2.48, "RPBE": 2.37}, {"member": "F", "r²SCAN": 1.02, "r²SCAN+rVV10": 1.05, "PBEsol": 1.16, "RPBE": 1.08}, {"member": "Cl", "note": "This crystal has empty places, and in the lowest interstitial at least one of its atoms has left its own site, which may take a high barrier. The values assume that such an atom stays near, though it may go off altogether and leave the guest with a vacancy. By the quicker settings, the guest in the undisturbed crystal lies about 0.4 eV higher, and would have a higher solution energy, a stronger binding to vacancies and perhaps a lower barrier, by up to that much. Its own record lists a doubt.", "r²SCAN": 3.63, "r²SCAN+rVV10": 3.65, "PBEsol": 3.2, "RPBE": 3.29}], "agreement": {"margin": 0.03, "all methods": {"on_each_member's_sign": {"agree": 6, "disagree": 0}, "on_each_pair's_order": {"agree": 14, "disagree": 1}}, "r²SCAN+rVV10 against r²SCAN": {"on_each_member's_sign": {"agree": 6, "disagree": 0}, "on_each_pair's_order": {"agree": 15, "disagree": 0}, "mean_difference": 0.0317, "mean_absolute_difference_as_percent_of_the_mean_size": 1.4, "mean_absolute_difference_in_changes_between_members_as_percent_of_their_mean_size": 1.2}, "PBEsol against r²SCAN": {"on_each_member's_sign": {"agree": 6, "disagree": 0}, "on_each_pair's_order": {"agree": 14, "disagree": 1}, "mean_difference": -0.213, "mean_absolute_difference_as_percent_of_the_mean_size": 11.7, "mean_absolute_difference_in_changes_between_members_as_percent_of_their_mean_size": 24.0}, "RPBE against r²SCAN": {"on_each_member's_sign": {"agree": 6, "disagree": 0}, "on_each_pair's_order": {"agree": 14, "disagree": 1}, "mean_difference": -0.203, "mean_absolute_difference_as_percent_of_the_mean_size": 9.6, "mean_absolute_difference_in_changes_between_members_as_percent_of_their_mean_size": 16.2}}}]}